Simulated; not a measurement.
{"series": "Single impacts of Ar on bare MgO(100), along the normal, aimed at point 1 of an evenly scattered sequence", "what_changes": "the impact's energy", "about": "These values are gathered from the members' own records, and the series may have further members that aren't given here. A pair of members is compared in the methods that have both. The methods disagree on it if two put it in opposite orders, each by more than any stated margin, and it's otherwise too close to tell if one is within that margin. Signs are counted likewise. A percentage is null where the mean size is within the margin. Agreement between methods doesn't show that they're right.", "quantities": [{"quantity": "the share of its energy that the projectile takes away, in %", "methods_and_checks": ["Each value is from one trajectory of a neutral atom into a slab at rest, by Born–Oppenheimer dynamics in VASP in the functional that is named. It hasn't been checked against measurements. The periodic cells are small, which can change what leaves and the damage. Such cells were tested against much larger ones with Ar, on a learned potential. Where either cell lost an atom off its top, both lost as many in about 70%. The counts of broken bonds differed by 28% of their mean. Bonds are judged by distance."], "members": [{"member": "15 eV", "note": "In r²SCAN: The Ar is reflected, and keeps 4.01 eV (26.7% of its energy). Nothing else leaves within 238 fs. No bond is left broken or new. Its own record lists a doubt.", "r²SCAN": 26.7}, {"member": "25 eV", "note": "In r²SCAN: The Ar is reflected, and keeps 6.93 eV (27.7% of its energy). Nothing else leaves within 249 fs. No bond is left broken or new. Its own record lists a doubt.", "r²SCAN": 27.7}, {"member": "35 eV", "note": "In r²SCAN: The Ar is reflected, and keeps 7.25 eV (20.7% of its energy). Nothing else leaves within 260 fs. No bond is left broken or new. Its own record lists a doubt.", "r²SCAN": 20.7}, {"member": "50 eV", "note": "In r²SCAN: The Ar is reflected, and keeps 7.72 eV (15.4% of its energy). Nothing else leaves within 385 fs. No bond is left broken or new. Its own record lists a doubt.", "r²SCAN": 15.4}]}, {"quantity": "the projectile's greatest depth beneath the host's highest atom, in Å", "methods_and_checks": ["Each value is from one trajectory of a neutral atom into a slab at rest, by Born–Oppenheimer dynamics in VASP in the functional that is named. It hasn't been checked against measurements."], "members": [{"member": "15 eV", "note": "Its own record lists a doubt.", "r²SCAN": -0.85}, {"member": "25 eV", "note": "Its own record lists a doubt.", "r²SCAN": -0.25}, {"member": "35 eV", "note": "Its own record lists a doubt.", "r²SCAN": 0.49}, {"member": "50 eV", "note": "Its own record lists a doubt.", "r²SCAN": 1.1}]}, {"quantity": "the greatest kinetic energy of any of the slab's atoms, in eV", "methods_and_checks": ["Each value is from one trajectory of a neutral atom into a slab at rest, by Born–Oppenheimer dynamics in VASP in the functional that is named. It hasn't been checked against measurements."], "members": [{"member": "15 eV", "note": "Its own record lists a doubt.", "r²SCAN": 3.32}, {"member": "25 eV", "note": "Its own record lists a doubt.", "r²SCAN": 6.32}, {"member": "35 eV", "note": "Its own record lists a doubt.", "r²SCAN": 9.16}, {"member": "50 eV", "note": "Its own record lists a doubt.", "r²SCAN": 12.73}]}, {"quantity": "the potential energy at the step with the greatest force on the projectile, in eV", "methods_and_checks": ["Single points in VASP on structures from one r²SCAN trajectory for each member, counted from the slab at rest and the projectile far away. All the methods share those structures, and what an impact leaves is partly chance, so their agreement doesn't make a jump between members a trend. No such energy has been checked against a measurement."], "members": [{"member": "15 eV", "note": "Its own record lists a doubt.", "r²SCAN": 7.77, "r²SCAN+rVV10": 7.6, "PBEsol": 7.34, "RPBE": 8.46}, {"member": "25 eV", "note": "Its own record lists a doubt.", "r²SCAN": 11.45, "r²SCAN+rVV10": 11.28, "PBEsol": 10.84, "RPBE": 12.13}, {"member": "35 eV", "note": "Its own record lists a doubt.", "r²SCAN": 14.52, "r²SCAN+rVV10": 14.34, "PBEsol": 13.76, "RPBE": 15.16}, {"member": "50 eV", "note": "Its own record lists a doubt.", "r²SCAN": 19.43, "r²SCAN+rVV10": 19.25, "PBEsol": 18.46, "RPBE": 20.06}], "agreement": {"margin": 0.2, "all methods": {"on_each_member's_sign": {"agree": 4, "disagree": 0}, "on_each_pair's_order": {"agree": 6, "disagree": 0}}, "r²SCAN+rVV10 against r²SCAN": {"on_each_member's_sign": {"agree": 4, "disagree": 0}, "on_each_pair's_order": {"agree": 6, "disagree": 0}, "mean_difference": -0.175, "mean_absolute_difference_as_percent_of_the_mean_size": 1.3, "mean_absolute_difference_in_changes_between_members_as_percent_of_their_mean_size": 0.1}, "PBEsol against r²SCAN": {"on_each_member's_sign": {"agree": 4, "disagree": 0}, "on_each_pair's_order": {"agree": 6, "disagree": 0}, "mean_difference": -0.692, "mean_absolute_difference_as_percent_of_the_mean_size": 5.2, "mean_absolute_difference_in_changes_between_members_as_percent_of_their_mean_size": 4.7}, "RPBE against r²SCAN": {"on_each_member's_sign": {"agree": 4, "disagree": 0}, "on_each_pair's_order": {"agree": 6, "disagree": 0}, "mean_difference": 0.66, "mean_absolute_difference_as_percent_of_the_mean_size": 5.0, "mean_absolute_difference_in_changes_between_members_as_percent_of_their_mean_size": 0.6}}}]}